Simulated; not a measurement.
{"property": "local vibrational modes of a defect", "host": "wurtzite ZnO", "formula": "ZnO", "defect": "C on a site of O", "symbol": "C_O", "charge": "0", "space_group_of_the_host": "P6_3mc", "series": ["Local modes of an atom on a site of O in wurtzite ZnO", "Local modes of C_O in wurtzite ZnO, by charge", "Local modes of C_O(0) across hosts"], "method": "Every value is calculated by DFT, and not measured, in the plane-wave PAW program VASP 6.6.1, and is in the meta-GGA r²SCAN unless it's under another method's name. The cell has 140 sites, on the lattice of r²SCAN in our DFT code, with one mean-value k-point, a cutoff of 500 eV and the PAW files C_GW_new, O_GW_new and Zn_GW. Each run began with a rough one in PBEsol. The form and spin that it starts from were the lowest at this charge in HSE06, in a search of many sites, shapes and spins in our DFT code, in which this charge is stable for some Fermi levels. That leaves out states whose carrier spreads into the host's bands. Such a search misses a lower form in about 4% of cases. r²SCAN relaxed that start, and moved the light atom (C#1) by ±0.02 Å along three axes. The other force constants began as the perfect supercell's in r²SCAN, with guessed springs for new bonds. Those that a local mode needs were then calculated, by further moves along it, until at least 95% of it lay along calculated moves. That analysis is by our own code. To compare methods, r²SCAN, the screened hybrid HSE06 and the GGAs PBEsol and RPBE were each set to relax the defect in a cell of 72 sites with one k-point, and to move it there along the highest of those modes, up to three (only the highest of a degenerate set), allowing for a small change in their shape. All keep that one lattice. Each method's own would change its values. There is no dispersion term, spin–orbit coupling, temperature or zero-point expansion of the lattice.", "lab_check": "For modes of heavier atoms, r²SCAN passed a check against 45 measured lines in semiconductors, with none in an oxide. It found no mode for one. Its harmonic values of the rest were 2.0% off on average and 9% at worst, and its changes between defects in one host were 8% off, with the right sign in 269 of the 270 that were over 3%. HSE06 was about 2% off, and PBEsol and RPBE 3 to 4% too low. Over both H and heavier atoms, 45 isotope shifts were 4.6% off. Most of the measured lines were read in abstracts, reviews and tables, and no mode in a gap of the host's bands was among them.", "known_error": "Most defects' modes in such crystals differ by under 3% between this cell and a smaller one. But among those for which the smaller was given up, as here, they differed by up to 15%, and no cell larger than this one was tried. Harder PAW files at 950 eV changed 115 defects' modes by 0.5% on average and 7% at most. Moving every atom changed three defects' by at most 0.2%. A mode near a band's edge can count as local in one cell and not in another, and one can be missed if it's weakly localised, above all in a gap, or if it lies mostly on a displaced neighbour. Under 1,000 cm⁻¹ HSE06's values, which come from its forces, are now and then rough. ", "definitions": "A local mode here lies outside the perfect crystal's phonon bands (over 1% above their top, or in a gap and 2.5% clear of them), and has at least 30% of its kinetic energy on the light atoms and their neighbours. The defect's other atoms may have modes of their own, which are given apart, and only where they were calculated and lie over 2% above the bands. The point group is that of the atoms within about 3 Å of the defect, to 0.05 Å. Modes that it makes degenerate are given as one, at their mean, since the cell's shape and its k-points can split them, and can lower the point group too. Wavenumbers are harmonic unless they're called anharmonic, and are for each element's commonest isotope. Whether a mode shows in infrared absorption or Raman scattering isn't calculated. A light atom's force constants and own wavenumbers are with every other atom held, along its three principal axes, and aren't lines of a spectrum. Its quartiles are those of the wavenumbers among which its kinetic energy along that axis is shared once all atoms move. Inside the host's bands these are rough, since they rest mostly on the perfect crystal's force constants, and are no sharp lines. A small v is a vacancy.", "notes": ["A smaller cell, of 72 sites, was tried first and given up. A light atom's bond came out 1.4% off the search's."], "structure_in_r²SCAN": {"shape": "One C lies on a 4-fold site of O, with 4 Zn at 1.99 to 2.01 Å.", "point_group": "Cs", "atoms_Å": {"C#1": "0.000 0.000 0.000", "Zn#2": "1.660 -0.845 0.688", "Zn#3": "-1.673 -0.944 0.530", "Zn#4": "-0.109 -0.035 -2.002", "Zn#5": "0.081 1.885 0.684"}, "largest_force_left_eV/Å": 0.006}, "electrons_in_r²SCAN": {"net_spin_μB": 2, "moments_in_the_atoms'_spheres_μB": {"C#1": 0.72, "Zn#2": 0.09, "Zn#3": 0.09, "Zn#4": 0.09, "Zn#5": 0.1}, "least_gap_within_one_spin_at_the_k_point_eV": 0.9, "energies_of_other_net_spins_above_it_unrelaxed_with_72_sites_and_one_k_point_eV": {"0 μB, with every electron paired (opposed spins weren't tried, and may lie lower)": 0.71, "4 μB": 1.89}}, "top_of_the_host's_phonon_bands_in_r²SCAN": "584 cm⁻¹, from the force constants of a perfect cell of 140 sites. Those lack the long-range field of the longest longitudinal optical waves, which may lie higher, or in a gap. Without that field a gap among the optical bands can also close, and a mode in it then isn't listed.", "local_modes": [{"r²SCAN_wavenumber_cm⁻¹": 598, "degeneracy": 1, "lies": "2% above the host's phonon bands, but so near them that the longest longitudinal optical waves, which the cell lacks, may reach it", "shares_of_its_kinetic_energy": {"C#1": 0.83, "Zn#3": 0.02, "Zn#2": 0.02}, "moves_for_a_longest_of_1": {"C#1": "0.78 0.37 0.50", "Zn#2": "-0.06 0.03 -0.02", "Zn#3": "-0.06 -0.03 0.02", "Zn#4": "0.00 0.00 -0.05", "Zn#5": "0.00 -0.05 -0.02"}, "changes_of_bonds_with_those_moves": {"C#1–Zn#2": -0.74, "C#1–Zn#3": 0.76, "C#1–Zn#4": 0.61, "C#1–Zn#5": -0.6}, "direction_of_C#1's_move": "60° from the c axis", "isotopes_in_r²SCAN": [{"change": "¹³C in place of ¹²C at C#1", "no_value": "It then mixes with other modes, or no longer counts as local."}], "by_method_with_72_sites_and_one_k_point_cm⁻¹": {"r²SCAN": 594, "HSE06": 589, "PBEsol": 579, "RPBE": 614}, "methods'_range_as_%_of_their_mean": 5.9}], "light_atoms_in_r²SCAN": [{"atom": "C#1", "neighbours_Å": {"Zn#2": 1.986, "Zn#3": 1.992, "Zn#4": 2.006, "Zn#5": 2.007}, "principal_axes": [{"axis": "-0.77 -0.38 -0.51", "force_constant_eV/Å²": 14.2, "own_wavenumber_cm⁻¹": 567, "quartiles_cm⁻¹": [600, 600, 600]}, {"axis": "0.34 -0.92 0.18", "force_constant_eV/Å²": 8.49, "own_wavenumber_cm⁻¹": 439, "quartiles_cm⁻¹": [380, 440, 520]}, {"axis": "-0.54 -0.04 0.84", "force_constant_eV/Å²": 8.28, "own_wavenumber_cm⁻¹": 433, "quartiles_cm⁻¹": [370, 430, 520]}]}], "bonds_by_method_with_72_sites_and_one_k_point_Å": {"mean from C#1 to Zn#2, Zn#3, Zn#4 and Zn#5": {"r²SCAN": 1.997, "HSE06": 2.024, "PBEsol": 1.981, "RPBE": 1.974}}, "host_crystal": {"primitive_cell_Å": ["3.2354 0.0000 0.0000", "-1.6177 2.8020 0.0000", "0.0000 0.0000 5.2115"], "supercell_matrices": {"140 sites": [[2, 4, -1], [1, -3, -1], [-4, -3, -1]], "72 sites": [[-1, -3, -1], [1, 3, -1], [3, 0, -1]]}}, "run_times": ["r²SCAN relaxation, force constants and local modes, in VASP, in the small cell (72 atoms): 5,589 s on 16 vCPUs (AMD EPYC).", "r²SCAN relaxation, force constants and local modes, in VASP, in the main cell (140 atoms): 8,126 s on 32 vCPUs (AMD EPYC).", "r²SCAN relaxation and displacements, in VASP, in the small cell (72 atoms): 1,817 s on 16 vCPUs (Intel Xeon).", "HSE06 relaxation and displacements, in VASP, in the small cell (72 atoms): 2,730 s on 32 vCPUs (AMD EPYC).", "PBEsol relaxation and displacements, in VASP, in the small cell (72 atoms): 1,044 s on 16 vCPUs (Intel Xeon).", "RPBE relaxation and displacements, in VASP, in the small cell (72 atoms): 662 s on 16 vCPUs (AMD EPYC).", "r²SCAN single point at another spin, in VASP, in the small cell, 2 runs (72 atoms): 234 to 347 s each on 16 vCPUs (AMD EPYC)."]}